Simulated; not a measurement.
{"material": "Fm-3m KF(100) on Cc Ga₂Se₃(010)", "family": "junctions of semiconductors and insulators", "design": {"substrate": "Ga2Se3", "film": "KF", "fit": 1}, "method": "One abrupt interface between two stoichiometric slabs in vacuum, at 0 K, with the film strained to the substrate. Indices are on the axes of each space group's standard setting. Each crystal was relaxed beforehand in r²SCAN+rVV10 in VASP. The learned potential PET-MAD ranked its faces and endings, and with D3 chose the arrangement, and but for magnetic metals and some other magnets set the film's thinning and inner displacements and each slab's far face, which DFT holds as they are. r²SCAN+rVV10 in our DFT code (PAW, 480 eV, dipole correction) relaxed up to 6 Å on each side of the interface, and the same atoms of each slab alone, for up to three pairs of endings. The values are those of the pair with the highest work of separation less the cost of its two cuts, which is the potential's less what the bare slabs gain in DFT. Band edges are those of the unstrained bulk crystals in HSE06, plus any spin–orbit shift from r²SCAN in VASP, lined up by the atoms' potentials in each slab's middle, and followed to the interface along any field there.", "check_against_measurements": {"summary": "The valence offsets were compared with published measurements on 103 pairs, whatever face was measured, and the conduction offsets on 40, many of them derived from measured gaps. They were 0.91 and 0.93 eV off (root mean square). Half of the valence offsets were within 0.38 eV, but 19 missed by over 1 eV, and the worst by 3.9 eV. Sorted afterwards, those with a face that is said to be made neutral by a partly filled plane, or with a warning of a field, did no better than predicting no change, and those with a gap of over 6 eV were about 1.2 eV off. The work and the dipole are unchecked. About a fifth of the library was added after this comparison: most of its magnets, ordered alloys and semimetals, every crystal of over 24 atoms, and those with Pr, Nd or a noble gas.", "properties": {"valence offset": {"bar": "missed, with a mean error in a change of 0.92 eV, against a bar of 0.35 and 1.76 for predicting no change", "least_change_taken_as_resolved": "0.95 eV"}, "conduction offset": {"bar": "missed, with a mean error in a change of 0.70 eV, against a bar of 0.35 and 1.42 for predicting no change", "least_change_taken_as_resolved": "0.95 eV"}}}, "known_limit": "Our DFT code often warns that a k-mesh, which is shifted off Γ, lacks the crystal's symmetry. For 107 bulk crystals with that warning, the HSE06 gaps were within 0.1 eV of VASP's. Its effect on the slabs is untested.", "warnings": ["Nothing tests how far the two crystals would react in time, or whether this interface could be grown. Other faces, endings or oxygen contents can give very different values."], "caution": "Some of these results are doubtful; see the notes after them.", "substrate": {"formula": "Ga2Se3", "space_group": "Cc", "lattice_lengths_A": [6.68, 11.665, 6.658], "face": "(010)", "cells_in_the_ending": 1, "outer_planes_before_relaxing": "GaSe₂, Ga₂Se₂ at 2.0 Å", "on_the_relaxed_bare_face": "each element's outermost atom lies at a depth of 0.0 Å for Se and 0.6 Å for Ga", "hse06_gap_eV": 2.06, "r2scan_rvv10_gap_without_spin_orbit_coupling_eV": 1.6, "spin_orbit_coupling_included": true, "bare_ionisation_energy_eV": 5.8, "bare_electron_affinity_eV": 3.75}, "film": {"formula": "KF", "space_group": "Fm-3m", "lattice_lengths_A": [5.277, 5.277, 5.277], "face": "(100)", "cells_in_the_ending": 1, "outer_planes_before_relaxing": "KF, KF at 2.6 Å", "on_the_relaxed_bare_face": "each element's outermost atom lies at a depth of 0.0 Å for K and 0.0 Å for F", "note": "The lattice lengths are the unstrained crystal's, and the bare levels the strained film's.", "hse06_gap_eV": 8.4, "r2scan_rvv10_gap_without_spin_orbit_coupling_eV": 6.93, "spin_orbit_coupling_included": false, "bare_ionisation_energy_eV": 7.72, "bare_electron_affinity_eV": -0.68}, "fit": "6 cells of KF(100) on 2 of Ga₂Se₃(010), with [011] along [101], in 84.2 Å² and 164 atoms; the film is strained by +4.2% and −3.2% in the plane and +0.0% along its normal", "values": {"valence_offset_eV": -3.56, "conduction_offset_eV": 2.79, "work_of_separation_J_per_m2": 0.4, "shortest_distance_across_A": 1.87, "interface_dipole_eV": -1.64, "alignment": "straddling (type I), with the lower conduction edge in Ga₂Se₃ and the higher valence edge in Ga₂Se₃"}, "standard_errors": {}, "definitions": {"valence_offset_eV": "The film's valence edge less the substrate's.", "conduction_offset_eV": "The film's conduction edge less the substrate's.", "work_of_separation_J_per_m2": "The energy to part the interface into two relaxed slabs, with the film still strained.", "shortest_distance_across_A": "The shortest distance between an atom of the substrate and one of the film.", "interface_dipole_eV": "How far joining raises the film's levels against the substrate's, from where a common vacuum level puts them."}, "search": ["the learned potential PET-MAD, with D3's dispersion, relaxed 32 placings, and has a work of separation of 0.43 J/m² for this one", "Ga₂Se₃ ends, before relaxing and in one cell of its face, in GaSe₂, Ga₂Se₂ at 2.0 Å", "KF ends, before relaxing and in one cell of its face, in KF, KF at 2.6 Å"], "other_endings": [], "bonding": "shortest distance across 1.87 Å (F–Ga, the film's atom first); contacts within 1.17 times their covalent radii and 0.7 Å of both atoms' shortest: F–Ga 1.2 per nm² at 1.87 Å, K–Se 7.1 per nm² at 3.15–3.53 Å", "structure": {"cell_A": [[4.516, 6.327, 0.0], [-8.8, 6.327, 0.0], [0.0, 0.0, 53.76]], "symbols": "Se Se Ga Se Ga Ga Se Ga Se Se Se Se Ga Se Ga Ga Se Ga Se Se Se Se Ga Se Ga Ga Se Ga Se Se Se Se Ga Se Ga Ga Se Ga Se Se Se Se Ga Se Ga Ga Se Ga Se Se Se Se Ga Se Ga Ga Se Ga Se Se Se Se Ga Se Ga Ga Se Ga Se Se Se Se Ga Se Ga Ga Se Ga Se Se K F K F K F K F K F K F K F K F K F K F K F K F K F K F K F K F K F K F K F K F K F K F K F K F K F K F K F K F K F K F K F K F K F K F K F K F K F K F K F K F K F K F", "substrate_atoms": 80, "positions_from_the_learned_potential_A": [[2.2, 5.34, 6.6], [0.12, 2.29, 6.75], [-2.51, 6.4, 7.21], [-5.51, 8.56, 8.58], [-3.2, 9.31, 8.69], [1.28, 6.08, 8.67], [-1.08, 5.41, 8.87], [-6.53, 9.49, 10.61], [2.35, 5.49, 10.68], [0.04, 2.11, 10.7], [-5.43, 8.44, 12.55], [-0.95, 5.5, 12.57], [-3.22, 9.49, 12.61], [2.21, 5.43, 14.43], [-4.25, 12.46, 14.5], [-6.5, 9.3, 14.57], [-0.05, 2.26, 14.65], [-5.48, 6.33, 16.47], [-5.35, 8.66, 16.51], [-1.03, 5.27, 16.53], [2.29, 5.27, 18.38], [0.12, 2.33, 18.4], [-2.15, 6.33, 18.44], [-5.52, 8.59, 20.26], [-3.18, 9.3, 20.33], [1.22, 6.13, 20.41], [-1.12, 5.43, 20.48], [2.25, 3.17, 22.3], [2.38, 5.5, 22.34], [0.04, 2.11, 22.36], [-5.44, 8.46, 24.23], [-0.96, 5.47, 24.17], [-3.21, 9.5, 24.28], [2.19, 5.46, 26.26], [-4.25, 12.4, 26.22], [-6.55, 9.37, 26.23], [-0.04, 2.23, 26.34], [-5.8, 6.36, 27.6], [-5.35, 8.57, 28.14], [-1.17, 5.3, 28.22], [-4.46, 5.34, 6.6], [-2.03, 8.62, 6.75], [4.15, 6.4, 7.21], [1.15, 8.56, 8.58], [-1.06, 2.98, 8.69], [-5.38, 6.08, 8.67], [-3.23, 11.74, 8.87], [-4.39, 3.16, 10.61], [-4.31, 5.49, 10.68], [-2.1, 8.44, 10.7], [1.22, 8.44, 12.55], [-7.61, 5.5, 12.57], [-1.08, 3.17, 12.61], [-4.45, 5.43, 14.43], [-2.1, 6.13, 14.5], [0.15, 9.3, 14.57], [-2.19, 8.59, 14.65], [1.18, 6.33, 16.47], [-3.21, 2.33, 16.51], [-3.18, 11.6, 16.53], [-4.36, 5.27, 18.38], [-2.02, 8.66, 18.4], [4.51, 6.33, 18.44], [1.14, 8.59, 20.26], [-1.03, 2.97, 20.33], [-5.43, 6.13, 20.41], [-3.26, 11.75, 20.48], [0.11, 9.49, 22.3], [-4.28, 5.5, 22.34], [-2.11, 8.44, 22.36], [1.23, 8.41, 24.2], [-3.16, 11.83, 24.22], [-1.07, 3.15, 24.3], [-4.38, 5.39, 25.96], [-2.0, 6.1, 26.17], [0.12, 9.28, 26.2], [-2.19, 8.56, 26.3], [0.92, 6.35, 28.23], [-3.22, 2.34, 28.14], [-3.22, 11.6, 28.25], [-1.78, 10.78, 47.16], [-3.71, 4.98, 47.14], [-3.69, 4.99, 44.52], [-1.78, 10.78, 44.53], [-1.78, 10.78, 41.88], [-3.7, 4.98, 41.88], [-3.7, 4.98, 39.24], [-1.78, 10.78, 39.24], [-1.78, 10.78, 36.6], [-3.7, 4.98, 36.6], [-3.72, 4.99, 34.0], [-1.78, 10.78, 33.96], [-1.78, 10.73, 31.28], [-3.75, 5.02, 31.43], [1.15, 8.67, 47.16], [-0.77, 2.87, 47.14], [-0.76, 2.88, 44.52], [1.15, 8.67, 44.53], [1.15, 8.67, 41.88], [-0.77, 2.87, 41.88], [-0.77, 2.87, 39.24], [1.15, 8.67, 39.24], [1.15, 8.67, 36.6], [-0.77, 2.87, 36.6], [-0.74, 2.85, 33.97], [1.17, 8.62, 33.94], [-3.36, 2.51, 31.33], [-0.74, 2.86, 31.4], [4.08, 6.56, 47.16], [-6.64, 7.09, 47.14], [-6.63, 7.1, 44.52], [4.08, 6.56, 44.53], [4.08, 6.56, 41.88], [-6.64, 7.09, 41.88], [-6.64, 7.09, 39.24], [4.08, 6.56, 39.24], [4.08, 6.56, 36.6], [-6.64, 7.09, 36.6], [-6.64, 7.09, 33.94], [4.03, 6.55, 33.87], [-0.3, 0.25, 31.11], [-6.57, 7.04, 31.38], [-4.04, 7.62, 47.16], [-1.45, 8.14, 47.14], [-1.44, 8.15, 44.52], [-4.04, 7.62, 44.53], [-4.04, 7.62, 41.88], [-1.44, 8.14, 41.88], [-1.44, 8.14, 39.24], [-4.04, 7.62, 39.24], [-4.04, 7.62, 36.6], [-1.44, 8.14, 36.6], [-1.45, 8.16, 34.0], [-4.04, 7.62, 33.95], [-3.98, 7.64, 31.26], [-1.34, 8.08, 31.46], [-1.11, 5.51, 47.16], [1.49, 6.03, 47.14], [1.5, 6.04, 44.52], [-1.11, 5.51, 44.53], [-1.11, 5.51, 41.88], [1.49, 6.03, 41.88], [1.49, 6.03, 39.24], [-1.11, 5.51, 39.24], [-1.11, 5.51, 36.6], [1.49, 6.03, 36.6], [1.5, 6.03, 34.05], [-1.06, 5.51, 33.96], [-1.23, 5.47, 31.37], [1.61, 5.91, 29.91], [1.83, 3.4, 47.16], [-4.38, 10.25, 47.14], [-4.37, 10.26, 44.52], [1.83, 3.4, 44.53], [1.83, 3.4, 41.88], [-4.38, 10.25, 41.88], [-4.38, 10.25, 39.24], [1.83, 3.4, 39.24], [1.83, 3.4, 36.6], [-4.38, 10.25, 36.6], [-4.37, 10.25, 33.95], [1.81, 3.45, 33.87], [1.86, 3.25, 31.09], [-4.43, 10.28, 31.4]], "relaxed_positions_A": [[2.2, 5.34, 6.6], [0.12, 2.29, 6.75], [-2.51, 6.4, 7.21], [-5.51, 8.56, 8.58], [-3.2, 9.31, 8.69], [1.28, 6.08, 8.67], [-1.08, 5.41, 8.87], [-6.53, 9.49, 10.61], [2.35, 5.49, 10.68], [0.04, 2.11, 10.7], [-5.43, 8.44, 12.55], [-0.95, 5.5, 12.57], [-3.22, 9.49, 12.61], [2.21, 5.43, 14.43], [-4.25, 12.46, 14.5], [-6.5, 9.3, 14.57], [-0.05, 2.26, 14.65], [-5.48, 6.33, 16.47], [-5.35, 8.66, 16.51], [-1.03, 5.27, 16.53], [2.29, 5.27, 18.38], [0.12, 2.33, 18.4], [-2.15, 6.33, 18.44], [-5.52, 8.59, 20.26], [-3.18, 9.3, 20.33], [1.22, 6.13, 20.41], [-1.12, 5.43, 20.48], [2.25, 3.17, 22.3], [2.38, 5.5, 22.34], [0.04, 2.11, 22.36], [-5.44, 8.46, 24.23], [-0.94, 5.48, 24.17], [-3.21, 9.5, 24.28], [2.2, 5.45, 26.26], [-4.24, 12.4, 26.22], [-6.54, 9.36, 26.22], [-0.04, 2.23, 26.34], [-5.8, 6.36, 27.62], [-5.34, 8.58, 28.14], [-1.17, 5.29, 28.22], [-4.46, 5.34, 6.6], [-2.03, 8.62, 6.75], [4.15, 6.4, 7.21], [1.15, 8.56, 8.58], [-1.06, 2.98, 8.69], [-5.38, 6.08, 8.67], [-3.23, 11.74, 8.87], [-4.39, 3.16, 10.61], [-4.31, 5.49, 10.68], [-2.1, 8.44, 10.7], [1.22, 8.44, 12.55], [-7.61, 5.5, 12.57], [-1.08, 3.17, 12.61], [-4.45, 5.43, 14.43], [-2.1, 6.13, 14.5], [0.15, 9.3, 14.57], [-2.19, 8.59, 14.65], [1.18, 6.33, 16.47], [-3.21, 2.33, 16.51], [-3.18, 11.6, 16.53], [-4.36, 5.27, 18.38], [-2.02, 8.66, 18.4], [4.51, 6.33, 18.44], [1.14, 8.59, 20.26], [-1.03, 2.97, 20.33], [-5.43, 6.13, 20.41], [-3.26, 11.75, 20.48], [0.11, 9.49, 22.3], [-4.28, 5.5, 22.34], [-2.11, 8.44, 22.36], [1.23, 8.41, 24.2], [-3.15, 11.83, 24.22], [-1.06, 3.16, 24.29], [-4.37, 5.39, 25.98], [-1.99, 6.1, 26.17], [0.13, 9.28, 26.2], [-2.19, 8.56, 26.31], [0.93, 6.34, 28.23], [-3.21, 2.34, 28.13], [-3.22, 11.61, 28.25], [-1.79, 10.78, 47.15], [-3.71, 4.98, 47.13], [-3.7, 4.99, 44.52], [-1.78, 10.78, 44.53], [-1.78, 10.78, 41.87], [-3.7, 4.98, 41.87], [-3.7, 4.98, 39.24], [-1.78, 10.78, 39.24], [-1.78, 10.78, 36.6], [-3.7, 4.98, 36.6], [-3.72, 5.0, 33.99], [-1.78, 10.78, 33.97], [-1.79, 10.73, 31.28], [-3.75, 5.03, 31.45], [1.15, 8.67, 47.15], [-0.77, 2.87, 47.13], [-0.76, 2.88, 44.52], [1.15, 8.68, 44.53], [1.15, 8.67, 41.87], [-0.77, 2.87, 41.87], [-0.77, 2.87, 39.24], [1.15, 8.67, 39.24], [1.15, 8.67, 36.6], [-0.77, 2.87, 36.6], [-0.74, 2.85, 33.96], [1.17, 8.63, 33.95], [-3.36, 2.51, 31.32], [-0.75, 2.86, 31.42], [4.08, 6.56, 47.15], [-6.64, 7.09, 47.13], [-6.63, 7.1, 44.52], [4.08, 6.57, 44.53], [4.08, 6.56, 41.87], [-6.64, 7.09, 41.87], [-6.64, 7.09, 39.24], [4.08, 6.56, 39.24], [4.08, 6.56, 36.6], [-6.64, 7.09, 36.6], [-6.64, 7.1, 33.93], [4.03, 6.56, 33.89], [-0.3, 0.26, 31.09], [-6.57, 7.04, 31.39], [-4.04, 7.62, 47.15], [-1.45, 8.14, 47.13], [-1.44, 8.15, 44.52], [-4.04, 7.62, 44.53], [-4.04, 7.62, 41.87], [-1.45, 8.14, 41.87], [-1.45, 8.14, 39.24], [-4.04, 7.62, 39.24], [-4.04, 7.62, 36.6], [-1.45, 8.14, 36.6], [-1.46, 8.16, 34.0], [-4.04, 7.62, 33.97], [-3.99, 7.65, 31.26], [-1.35, 8.08, 31.48], [-1.11, 5.51, 47.15], [1.48, 6.04, 47.13], [1.5, 6.04, 44.52], [-1.11, 5.51, 44.53], [-1.11, 5.51, 41.87], [1.49, 6.04, 41.87], [1.49, 6.04, 39.24], [-1.11, 5.51, 39.24], [-1.11, 5.51, 36.6], [1.49, 6.04, 36.6], [1.5, 6.03, 34.03], [-1.06, 5.51, 33.97], [-1.23, 5.47, 31.37], [1.61, 5.91, 29.91], [1.82, 3.4, 47.15], [-4.38, 10.25, 47.13], [-4.37, 10.26, 44.52], [1.82, 3.4, 44.53], [1.82, 3.4, 41.87], [-4.38, 10.25, 41.87], [-4.38, 10.25, 39.24], [1.82, 3.4, 39.24], [1.82, 3.4, 36.6], [-4.38, 10.25, 36.6], [-4.38, 10.25, 33.95], [1.81, 3.45, 33.88], [1.85, 3.25, 31.06], [-4.43, 10.29, 31.42]], "largest_force_eV_per_A": 0.045}, "notes_on_the_results": {"warnings": ["The joined cell has rearranged, moving an atom of F in KF by 1.4 Å, and another search could end elsewhere."]}, "run_times": ["structure search with the learned potential PET-MAD and D3 (164 atoms): 337 s on 16 vCPUs (AMD EPYC).", "r²SCAN+rVV10 potentials and edges of a bulk crystal in our DFT code, 2 runs (2 to 10 atoms): 5 to 39 s each on 16 vCPUs (AMD EPYC).", "HSE06 band edges of a bulk crystal in our DFT code, 2 runs (2 to 10 atoms): 5 to 19 s each on 16 vCPUs (AMD EPYC).", "r²SCAN+rVV10 relaxation of a slab in our DFT code, 3 runs (80 to 164 atoms): 34 to 626 s each on 16 vCPUs (Intel Xeon).", "r²SCAN+rVV10 single point of a slab in our DFT code, 3 runs (80 to 164 atoms): 26 to 549 s each on 16 vCPUs (Intel Xeon)."]}